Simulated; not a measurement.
{"property": "how strain changes a point defect's energies", "host": "hexagonal La2O3", "formula": "La2O3", "defect": "Mn on a site of La", "symbol": "Mn_La", "method": "Plane-wave PAW DFT, in a supercell of 120 sites with one k-point away from Γ, Gaussian smearing of 0.01 eV and no symmetry, at 0 K and without vibrations, dispersion or spin–orbit coupling. Each charge starts from its own lowest site, structure and spin, which a search of many sites, rebonded shapes and random moves had found in r²SCAN and HSE06, without strain. HSE06 relaxed the atoms to 0.005 eV/Å without strain, and to 0.01 at each strain of the series. DD-r²SCAN and r²SCAN each moved the atoms again, without strain. Each method has its own lattice and elastic constants, and its cutoff's middle is 510 eV in HSE06, 570 eV in DD-r²SCAN and 570 eV in r²SCAN. DD-r²SCAN is a dielectric-dependent global hybrid on r²SCAN, whose 22.5% of exact exchange is the inverse of r²SCAN's optical permittivity. Each relaxed cell was searched for lower electronic states, with an open shell's net spin held. A strained one starts from the unstrained structure and magnetic order, so another form may come lower under strain. Dipoles come from the stress less the perfect supercell's, averaged over the defect's own symmetry. Charged formation energies have Kumagai and Oba's correction, with r²SCAN's static permittivity and its slope in the strain. Their dipoles take the band edge's own slope, in place of the program's estimated offset.", "known_error": "Against measurements, and as a share of their mean size, HSE06 missed the volumes of 12 dopants in Si, Ge, GaAs and diamond by 20% on average, the pressure shifts of 16 levels in Si, Ge, GaAs and InP by 19%, and the traceless dipoles of 6 defects in Si and diamond by 26%, with every clear sign right. Most of those levels' shifts are largely the band's own. No other host was checked, and so no oxide or nitride.", "definitions": "Strain and stress are positive in tension. The conventional cell's a lies along x and its b in the plane of x and y, and tensors are listed as xx, yy, zz, yz, xz and xy. The elastic dipole is minus the formation energy's slope in the strain, with the atoms' chemical potentials fixed. The relaxation volume is that energy's slope in the pressure, where 1 Å³ is 6.24 meV/GPa. It's the crystal's change of volume at a fixed number of sites. An atom's listed neighbours are only its nearest, and may leave out bonds that are over about a tenth longer. A charged defect's values depend on where its electrons go, and have the Fermi level tied to the valence band's top unless they name the conduction band. Where a strain splits either edge, dipoles and slopes take its mean, while the series takes the highest valence state and the lowest conduction one. In this host two valleys of the valence band's top are nearly level, so its slope is a blend of theirs. Under biaxial strain the crystal is a film on the named plane with a free face, and under uniaxial stress a bar along the named direction with free sides, both by linear elasticity. Slopes are for the printed orientation under each equivalent plane or direction. The series takes at each sign the one that lowers the energy most, as if the defect could turn. Each charge is oriented and turned by itself, so the difference of two charges' printed slopes needn't be a level's. The values hold only for the printed form and its copies under the host's symmetry. Any form on an unlike site or along an unlike bond wasn't strained, though it can lie close in energy and have slopes of the other sign.", "notes": ["By the search it can also take the charge +3 and +4, at which it wasn't strained.", "All the methods share a supercell and k-point that needn't have the host's symmetry. Where an unpaired electron has nearly equal orbitals to choose from, that can pick one or turn the dipole."], "host_crystal": {"space_group": "P-3m1", "a_b_c_Å": {"HSE06": [3.919, 3.919, 6.139], "DD-r²SCAN": [3.923, 3.923, 6.111], "r²SCAN": [3.935, 3.935, 6.127]}, "volume_per_atom_Å3": {"HSE06": 16.33, "DD-r²SCAN": 16.29, "r²SCAN": 16.43}, "bulk_modulus_GPa": {"HSE06": 117, "DD-r²SCAN": 121, "r²SCAN": 116}, "elastic_constants_in_HSE06_GPa": {"C11": 215, "C12": 127, "C13": 83, "C14": 35, "C24": -35, "C33": 138, "C44": 63, "C56": 35, "C66": 44}, "band_gap_eV": {"HSE06": 5.28, "DD-r²SCAN": 6.05, "r²SCAN": 4.23}, "gap_under_pressure_meV_per_GPa": {"HSE06": 5.2, "DD-r²SCAN": 3.0, "r²SCAN": 1.8}, "dipole_to_add_per_unit_charge_for_the_conduction_band_in_HSE06_eV": [3.6, 3.6, -1.3, 0.0, 0.0, 0.0]}, "states": [{"charge": 2, "net_spin_μB": 2, "structure_in_HSE06": {"point_group_within_0.04_Å": "m", "in_words": "One Mn has 4 O at 1.67 to 1.72 Å, and lies 0.80 Å from a site of La, which in the perfect crystal has 7 neighbours at a mean 2.53 Å. The host's other largest moves are O by 0.63 Å, O by 0.62 Å, O by 0.62 Å and O by 0.38 Å. The largest moments, in μB, are 1.75 on Mn.", "nearest_atoms_Å": ["Mn 0.00 0.00 0.00", "O 1.43 0.83 0.25", "O 0.00 -1.65 0.28", "O -1.43 0.83 0.25", "O 0.00 -0.01 -1.72", "O 0.00 2.63 2.38"]}, "Bader_charges_and_volumes_in_HSE06": "Mn +2.01 e and 8.1 Å³; the perfect host's La +2.13 e and 18.6 Å³; the perfect host's O -1.42 e and 14.8 Å³", "elastic_dipole_eV": {"HSE06": [-3.3, -3.5, 8.2, 0.2, 0.0, 0.0], "DD-r²SCAN": [-5.5, -5.6, 7.4, 0.2, 0.0, 0.0], "r²SCAN": [-6.0, -6.1, 8.1, 0.2, 0.0, 0.0]}, "relaxation_volume_Å3": {"HSE06": 5.1, "DD-r²SCAN": 3.5, "r²SCAN": 4.0}, "relaxation_volume_with_the_Fermi_level_at_the_conduction_band_Å3": {"HSE06": 6.8, "DD-r²SCAN": 4.5, "r²SCAN": 4.6}, "slopes_of_the_formation_energy": {"meV_per_%_of_biaxial_strain": {"(0 0 1)": {"HSE06": 166, "DD-r²SCAN": 204, "r²SCAN": 224}}, "meV_per_%_of_strain_under_uniaxial_stress": {"[1 0 0], [1 1 0], [0 1 0]": {"HSE06": 28, "DD-r²SCAN": 39, "r²SCAN": 43}}}}, {"charge": 0, "net_spin_μB": 4, "structure_in_HSE06": {"point_group_within_0.04_Å": "1", "in_words": "One Mn has 4 O at 1.88 to 1.93 Å, and lies 0.91 Å from a site of La, which in the perfect crystal has 7 neighbours at a mean 2.53 Å. The host's other largest moves are O by 0.52 Å, O by 0.34 Å and O by 0.33 Å. The largest moments, in μB, are 3.69 on Mn.", "nearest_atoms_Å": ["Mn 0.00 0.00 0.00", "O 0.68 -1.75 -0.20", "O -1.17 1.46 -0.19", "O -0.99 -0.57 1.55", "O 0.55 0.32 -1.81", "O 0.66 2.94 2.10", "O 2.89 -0.95 2.10"]}, "Bader_charges_and_volumes_in_HSE06": "Mn +1.75 e and 11.2 Å³", "elastic_dipole_eV": {"HSE06": [-1.9, -1.3, -3.7, 1.9, 3.3, -0.2], "DD-r²SCAN": [-3.2, -2.4, -4.7, 2.0, 3.5, -0.4], "r²SCAN": [-2.8, -2.2, -4.7, 1.9, 3.3, -0.3]}, "relaxation_volume_Å3": {"HSE06": -3.9, "DD-r²SCAN": -5.4, "r²SCAN": -5.3}, "slopes_of_the_formation_energy": {"meV_per_%_of_biaxial_strain": {"(0 0 1)": {"HSE06": -12, "DD-r²SCAN": -3, "r²SCAN": -9}}, "meV_per_%_of_strain_under_uniaxial_stress": {"[1 0 0]": {"HSE06": 20, "DD-r²SCAN": 21, "r²SCAN": 19}, "[1 1 0]": {"HSE06": 16, "DD-r²SCAN": 18, "r²SCAN": 15}, "[0 1 0]": {"HSE06": -42, "DD-r²SCAN": -41, "r²SCAN": -39}}}}, {"charge": -1, "net_spin_μB": 5, "structure_in_HSE06": {"point_group_within_0.04_Å": "m", "in_words": "One Mn has 4 O at 2.07 to 2.14 Å, and lies 0.60 Å from a site of La, which in the perfect crystal has 7 neighbours at a mean 2.53 Å. The host's other largest moves are O by 0.32 Å and O by 0.30 Å. The largest moments, in μB, are 4.53 on Mn.", "nearest_atoms_Å": ["Mn 0.00 0.00 0.00", "O 1.79 1.03 -0.07", "O 0.00 -2.07 -0.07", "O -1.79 1.03 -0.07", "O 0.00 0.01 -2.14", "O 0.00 2.56 2.21"]}, "Bader_charges_and_volumes_in_HSE06": "Mn +1.45 e and 13.3 Å³", "elastic_dipole_eV": {"HSE06": [-3.3, -3.4, 0.7, -0.1, 0.0, 0.0], "DD-r²SCAN": [-4.4, -4.4, -0.5, 0.0, 0.0, 0.0], "r²SCAN": [-4.0, -4.0, -1.0, 0.0, 0.0, 0.0]}, "relaxation_volume_Å3": {"HSE06": -1.2, "DD-r²SCAN": -2.6, "r²SCAN": -2.9}, "relaxation_volume_with_the_Fermi_level_at_the_conduction_band_Å3": {"HSE06": -2.0, "DD-r²SCAN": -3.1, "r²SCAN": -3.2}, "slopes_of_the_formation_energy": {"meV_per_%_of_biaxial_strain": {"(0 0 1)": {"HSE06": 75, "DD-r²SCAN": 82, "r²SCAN": 68}}, "meV_per_%_of_strain_under_uniaxial_stress": {"[1 0 0]": {"HSE06": 11, "DD-r²SCAN": 16, "r²SCAN": 13}, "[1 1 0], [0 1 0]": {"HSE06": 13, "DD-r²SCAN": 16, "r²SCAN": 13}}}}], "levels": [{"transition": "(+2/0)", "above_the_valence_band_eV": {"HSE06": 1.46, "DD-r²SCAN": 1.7, "r²SCAN": 1.21}, "growth_of_its_distance_from_the_valence_band_meV_per_GPa": {"HSE06": -28, "DD-r²SCAN": -28, "r²SCAN": -29}, "growth_of_its_distance_from_the_conduction_band_meV_per_GPa": {"HSE06": 33, "DD-r²SCAN": 31, "r²SCAN": 31}}, {"transition": "(0/-1)", "above_the_valence_band_eV": {"HSE06": 2.28, "DD-r²SCAN": 2.6, "r²SCAN": 1.92}, "growth_of_its_distance_from_the_valence_band_meV_per_GPa": {"HSE06": 17, "DD-r²SCAN": 17, "r²SCAN": 15}, "growth_of_its_distance_from_the_conduction_band_meV_per_GPa": {"HSE06": -12, "DD-r²SCAN": -14, "r²SCAN": -13}}], "agreement_of_the_methods": "Each of the defect's volumes and slopes has 3 methods. Of the 18 that aren't close to zero, they agree on every sign, and their range is a median 22% of the largest size. They agree on the order of the charges' volumes.", "series_in_HSE06": {"hydrostatic_pressure": {"volume_change_%": [-1.5, 0.0, 1.5], "pressure_GPa": [1.81, 0.0, -1.7], "band_gap_eV": [5.284, 5.28, 5.272], "charge_+2": {"change_in_formation_energy_meV": [53, 0, -74], "the_same_at_the_conduction_band_meV": [61, 0, -89], "mean_distance_from_Mn_to_its_4_nearest_O_Å": [1.684, 1.685, 1.686]}, "charge_0": {"change_in_formation_energy_meV": [-52, 0, 33], "mean_distance_from_Mn_to_its_4_nearest_O_Å": [1.903, 1.905, 1.907]}, "charge_-1": {"change_in_formation_energy_meV": [-26, 0, 6], "mean_distance_from_Mn_to_its_4_nearest_O_Å": [2.087, 2.088, 2.09]}, "(+2/0)_above_the_valence_band_eV": [1.404, 1.457, 1.51], "(0/-1)_above_the_valence_band_eV": [2.305, 2.279, 2.251]}, "biaxial_strain_on_(0 0 1)": {"strain_%": [-2.0, -1.0, 0.0, 1.0, 2.0], "stress_GPa": [-5.24, -2.52, 0.0, 2.3, 4.39], "volume_change_per_unit_strain": 0.79, "band_gap_eV": [5.377, 5.353, 5.28, 5.163, 5.05], "rise_of_the_valence_top_beyond_its_mean_slope_meV": [62, 15, 0, 29, 56], "charge_+2": {"change_in_formation_energy_meV": [-306, -159, 0, 194, 327], "the_same_at_the_conduction_band_meV": [-112, -12, 0, -39, -133], "mean_distance_from_Mn_to_its_4_nearest_O_Å": [1.679, 1.682, 1.685, 1.687, 1.689]}, "charge_0": {"change_in_formation_energy_meV": [-52, -5, 0, -28, -86], "mean_distance_from_Mn_to_its_4_nearest_O_Å": [1.915, 1.907, 1.905, 1.905, 1.904]}, "charge_-1": {"change_in_formation_energy_meV": [-253, -100, 0, 34, 46], "mean_distance_from_Mn_to_its_4_nearest_O_Å": [2.065, 2.077, 2.088, 2.099, 2.109]}, "(+2/0)_above_the_valence_band_eV": [1.584, 1.534, 1.457, 1.346, 1.25], "(0/-1)_above_the_valence_band_eV": [2.078, 2.183, 2.279, 2.34, 2.411]}, "uniaxial_stress_along_[1 0 0]_unless_another_is_named": {"strain_%": [-1.0, 0.0, 1.0], "stress_GPa": [-0.83, 0.0, 0.81], "volume_change_per_unit_strain": 0.13, "band_gap_eV": [5.257, 5.28, 5.249], "rise_of_the_valence_top_beyond_its_mean_slope_meV": [35, 0, 14], "charge_+2": {"change_in_formation_energy_meV": [38, 0, 51], "the_same_at_the_conduction_band_meV": [-7, 0, -10], "mean_distance_from_Mn_to_its_4_nearest_O_Å": [1.684, 1.685, 1.685]}, "charge_0": {"direction": ["[1 0 0]", null, "[0 1 0]"], "change_in_formation_energy_meV": [-23, 0, -46], "mean_distance_from_Mn_to_its_4_nearest_O_Å": [1.906, 1.905, 1.907]}, "charge_-1": {"direction": ["[1 1 0]", null, "[1 0 0]"], "change_in_formation_energy_meV": [-53, 0, -7], "mean_distance_from_Mn_to_its_4_nearest_O_Å": [2.087, 2.088, 2.09]}, "(+2/0)_above_the_valence_band_eV": [1.426, 1.457, 1.408], "(0/-1)_above_the_valence_band_eV": [2.249, 2.279, 2.317]}}, "run_times": ["HSE06 relaxation and search for lower states of the perfect supercell, in the DFT code (120 atoms): 48 s on one H200.", "HSE06 relaxation and search for lower states, in the DFT code, 3 runs (120 atoms): 1,006 to 1,537 s each on 16 vCPUs (AMD EPYC, AMD EPYC 9755).", "HSE06 relaxations and searches for lower states under strain of the perfect supercell, in the DFT code, 5 runs (120 atoms): 47 to 87 s each on one H200.", "HSE06 relaxations and searches for lower states under strain, in the DFT code, 3 runs (120 atoms): 5,658 to 16,561 s each on 16 vCPUs (AMD EPYC 9755, AMD EPYC 9R45, Intel Xeon).", "DD-r²SCAN relaxation and search for lower states of the perfect supercell, in the DFT code (120 atoms): 39 s on one H200.", "DD-r²SCAN relaxation and search for lower states, in the DFT code, 3 runs (120 atoms): 1,248 to 1,943 s each on 16 vCPUs (AMD EPYC, Intel Xeon).", "r²SCAN relaxation and search for lower states of the perfect supercell, in the DFT code (120 atoms): 177 s on 8 vCPUs (AMD EPYC).", "r²SCAN relaxation and search for lower states, in the DFT code, 3 runs (120 atoms): 421 to 745 s each on 8 vCPUs (Intel Xeon)."]}